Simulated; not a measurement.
{"material": "Fm-3m MgO(100) on F-43m CdS(100)", "family": "junctions of semiconductors and insulators", "design": {"substrate": "CdS F-43m", "film": "MgO", "fit": 1}, "method": "One abrupt interface between two stoichiometric slabs in vacuum, at 0 K, with the film strained to the substrate. Indices are on the axes of each space group's standard setting. Each crystal was relaxed beforehand in r²SCAN+rVV10 in VASP. The learned potential PET-MAD ranked its faces and endings, and with D3 chose the arrangement, and but for magnetic metals and some other magnets set the film's thinning and inner displacements and each slab's far face, which DFT holds as they are. r²SCAN+rVV10 in our DFT code (PAW, 480 eV, dipole correction) relaxed up to 6 Å on each side of the interface, and the same atoms of each slab alone, for up to three pairs of endings. The values are those of the pair with the highest work of separation less the cost of its two cuts, which is the potential's less what the bare slabs gain in DFT. Band edges are those of the unstrained bulk crystals in HSE06, plus any spin–orbit shift from r²SCAN in VASP, lined up by the atoms' potentials in each slab's middle, and followed to the interface along any field there.", "check_against_measurements": {"summary": "The valence offsets were compared with published measurements on 103 pairs, whatever face was measured, and the conduction offsets on 40, many of them derived from measured gaps. They were 0.91 and 0.93 eV off (root mean square). Half of the valence offsets were within 0.38 eV, but 19 missed by over 1 eV, and the worst by 3.9 eV. Sorted afterwards, those with a face that is said to be made neutral by a partly filled plane, or with a warning of a field, did no better than predicting no change, and those with a gap of over 6 eV were about 1.2 eV off. The work and the dipole are unchecked. About a fifth of the library was added after this comparison: most of its magnets, ordered alloys and semimetals, every crystal of over 24 atoms, and those with Pr, Nd or a noble gas.", "properties": {"valence offset": {"bar": "missed, with a mean error in a change of 0.92 eV, against a bar of 0.35 and 1.76 for predicting no change", "least_change_taken_as_resolved": "0.95 eV"}, "conduction offset": {"bar": "missed, with a mean error in a change of 0.70 eV, against a bar of 0.35 and 1.42 for predicting no change", "least_change_taken_as_resolved": "0.95 eV"}}}, "known_limit": "Our DFT code often warns that a k-mesh, which is shifted off Γ, lacks the crystal's symmetry. For 107 bulk crystals with that warning, the HSE06 gaps were within 0.1 eV of VASP's. Its effect on the slabs is untested.", "warnings": ["Nothing tests how far the two crystals would react in time, or whether this interface could be grown. Other faces, endings or oxygen contents can give very different values."], "caution": "Some of these results are doubtful; see the notes after them.", "substrate": {"formula": "CdS", "space_group": "F-43m", "lattice_lengths_A": [5.862, 5.862, 5.862], "face": "(100)", "cells_in_the_ending": 2, "outer_planes_before_relaxing": "Cd, S₂ at 1.5 Å, Cd₂ at 2.9 Å", "on_the_relaxed_bare_face": "each element's outermost atom lies at a depth of 0.0 Å for Cd and 0.2 Å for S", "hse06_gap_eV": 2.11, "r2scan_rvv10_gap_without_spin_orbit_coupling_eV": 1.5, "spin_orbit_coupling_included": true, "bare_ionisation_energy_eV": 6.21, "bare_electron_affinity_eV": 4.1}, "film": {"formula": "MgO", "space_group": "Fm-3m", "lattice_lengths_A": [4.185, 4.185, 4.185], "face": "(100)", "cells_in_the_ending": 1, "outer_planes_before_relaxing": "MgO, MgO at 2.1 Å", "on_the_relaxed_bare_face": "each element's outermost atom lies at a depth of 0.0 Å for O and 0.0 Å for Mg", "note": "The lattice lengths are the unstrained crystal's, and the bare levels the strained film's.", "hse06_gap_eV": 6.69, "r2scan_rvv10_gap_without_spin_orbit_coupling_eV": 5.78, "spin_orbit_coupling_included": false, "bare_ionisation_energy_eV": 6.26, "bare_electron_affinity_eV": -0.43}, "fit": "4 cells of MgO(100) on 2 of CdS(100), with [01-1] along [001], in 34.4 Å² and 104 atoms; the film is strained by −0.9% and −0.9% in the plane and +0.8% along its normal", "values": {"valence_offset_eV": -0.71, "conduction_offset_eV": 3.87, "work_of_separation_J_per_m2": 0.65, "shortest_distance_across_A": 2.33, "interface_dipole_eV": -0.67, "alignment": "straddling (type I), with the lower conduction edge in CdS and the higher valence edge in CdS"}, "standard_errors": {}, "definitions": {"valence_offset_eV": "The film's valence edge less the substrate's.", "conduction_offset_eV": "The film's conduction edge less the substrate's.", "work_of_separation_J_per_m2": "The energy to part the interface into two relaxed slabs, with the film still strained.", "shortest_distance_across_A": "The shortest distance between an atom of the substrate and one of the film.", "interface_dipole_eV": "How far joining raises the film's levels against the substrate's, from where a common vacuum level puts them."}, "search": ["the learned potential PET-MAD, with D3's dispersion, relaxed 32 placings of 2 pairs of endings, and has a work of separation of 0.84 J/m² for this one", "CdS(100) is made neutral by a partly filled outer plane, and ends, before relaxing and in 2 cells of its face, in Cd, S₂ at 1.5 Å, Cd₂ at 2.9 Å", "MgO ends, before relaxing and in one cell of its face, in MgO, MgO at 2.1 Å"], "other_endings": ["in the same DFT with CdS ending in S, Cd₂ at 1.5 Å, S₂ at 2.9 Å, which ranks 0.72 J/m² behind: valence offset +1.11 eV, conduction offset +5.70 eV, dipole −0.44 eV and work of separation 0.24 J/m², with a bare ionisation energy of 7.81 eV for CdS and Mg–S nearest across (its joined cell's furthest atom, of S, moved 0.64 Å; less sure, for charge in r²SCAN's own bands)"], "bonding": "shortest distance across 2.33 Å (O–Cd, the film's atom first); contacts within 1.17 times their covalent radii and 0.7 Å of both atoms' shortest: O–Cd 2.9 per nm² at 2.33 Å, Mg–S 5.8 per nm² at 2.86 Å", "structure": {"cell_A": [[4.145, 4.145, 0.0], [-4.145, 4.145, 0.0], [0.0, 0.0, 53.76]], "symbols": "Cd S S Cd Cd S S Cd Cd S S Cd Cd S S Cd Cd S S Cd Cd S S Cd Cd S S Cd Cd S S Cd Mg O Mg O Mg O Mg O Mg O Mg O Mg O Mg O Mg O Mg O Mg O Mg O Mg O Mg O Mg O Mg O Mg O Mg O Mg O Mg O Mg O Mg O Mg O Mg O Mg O Mg O Mg O Mg O Mg O Mg O Mg O Mg O Mg O Mg O Mg O Mg O", "substrate_atoms": 32, "positions_from_the_learned_potential_A": [[0.0, 8.28, 6.65], [1.82, 4.14, 6.85], [-1.82, 4.14, 6.85], [-2.07, 6.21, 8.34], [2.07, 6.22, 8.34], [0.0, 2.06, 9.82], [-0.0, 6.23, 9.82], [-0.0, 0.0, 11.27], [-0.0, 4.15, 11.27], [2.07, 4.15, 12.74], [-2.07, 4.15, 12.74], [-2.07, 6.22, 14.2], [-2.07, 2.07, 14.2], [-0.0, 2.07, 15.67], [-0.0, 6.22, 15.67], [-4.15, 4.15, 17.14], [0.0, 4.15, 17.14], [2.07, 4.15, 18.6], [-2.07, 4.15, 18.6], [2.07, 2.07, 20.07], [-2.07, 2.07, 20.07], [-0.0, 2.07, 21.53], [-0.0, 6.22, 21.53], [-4.15, 4.15, 23.0], [0.0, 4.15, 23.0], [2.06, 4.14, 24.47], [-2.06, 4.14, 24.47], [-2.08, 6.21, 25.91], [2.07, 6.21, 25.91], [-0.0, 1.8, 27.4], [-0.0, 6.48, 27.4], [-0.01, 4.14, 27.73], [2.07, 4.14, 47.1], [4.14, 4.14, 47.11], [4.14, 4.14, 45.0], [2.07, 4.14, 44.98], [-2.08, 4.14, 42.9], [4.14, 4.14, 42.88], [4.14, 4.14, 40.78], [-0.0, 2.07, 40.78], [2.07, 4.14, 38.68], [4.14, 4.14, 38.68], [4.14, 4.14, 36.57], [-0.0, 6.22, 36.57], [2.06, 4.14, 34.45], [4.14, 4.14, 34.47], [4.14, 4.14, 32.36], [2.05, 4.14, 32.38], [2.1, 4.14, 30.3], [4.14, 4.14, 30.32], [-0.01, 2.07, 47.1], [2.07, 2.07, 47.11], [2.07, 2.07, 45.0], [-0.01, 2.07, 44.98], [-0.01, 6.21, 42.9], [2.07, 2.07, 42.88], [2.07, 2.07, 40.78], [2.07, 4.14, 40.78], [-0.0, 2.07, 38.68], [2.07, 2.07, 38.68], [2.07, 2.07, 36.57], [-2.08, 4.14, 36.57], [-0.01, 2.07, 34.45], [2.07, 2.07, 34.48], [2.07, 2.07, 32.34], [-0.01, 2.08, 32.38], [-0.01, 2.02, 30.14], [2.07, 2.07, 30.27], [-0.01, 6.21, 47.1], [2.07, 6.21, 47.11], [2.07, 6.21, 45.0], [-0.01, 6.21, 44.98], [-0.01, 2.07, 42.9], [2.07, 6.21, 42.88], [2.07, 6.22, 40.78], [-2.08, 4.14, 40.78], [-0.0, 6.22, 38.68], [2.07, 6.22, 38.68], [2.07, 6.22, 36.57], [2.07, 4.14, 36.57], [-0.01, 6.21, 34.45], [2.07, 6.21, 34.48], [2.07, 6.21, 32.34], [-0.01, 6.2, 32.38], [-0.01, 6.26, 30.14], [2.07, 6.21, 30.27], [-2.08, 4.14, 47.1], [-0.01, 4.14, 47.11], [-0.01, 4.14, 45.0], [-2.08, 4.14, 44.98], [2.07, 4.14, 42.9], [-0.01, 4.14, 42.88], [-0.0, 4.14, 40.78], [-0.0, 6.22, 40.78], [-2.08, 4.14, 38.68], [-0.0, 4.14, 38.68], [-0.0, 4.14, 36.57], [-0.0, 2.07, 36.57], [-2.08, 4.14, 34.45], [-0.01, 4.14, 34.49], [-0.01, 4.14, 32.34], [-2.07, 4.14, 32.38], [-2.12, 4.14, 30.3], [-0.01, 4.14, 30.14]], "relaxed_positions_A": [[0.0, 8.28, 6.65], [1.82, 4.14, 6.85], [-1.82, 4.14, 6.85], [-2.07, 6.21, 8.34], [2.07, 6.22, 8.34], [0.0, 2.06, 9.82], [-0.0, 6.23, 9.82], [0.0, 0.0, 11.27], [0.0, 4.15, 11.27], [2.07, 4.15, 12.74], [-2.07, 4.15, 12.74], [-2.07, 6.22, 14.2], [-2.07, 2.07, 14.2], [0.0, 2.07, 15.67], [0.0, 6.22, 15.67], [-4.15, 4.15, 17.14], [0.0, 4.15, 17.14], [2.07, 4.15, 18.6], [-2.07, 4.15, 18.6], [2.07, 2.07, 20.07], [-2.07, 2.07, 20.07], [0.0, 2.07, 21.53], [0.0, 6.22, 21.53], [-4.15, 4.15, 23.0], [0.0, 4.15, 23.0], [2.06, 4.14, 24.45], [-2.06, 4.14, 24.45], [-2.07, 6.22, 25.91], [2.07, 6.22, 25.91], [-0.0, 1.8, 27.38], [-0.0, 6.48, 27.38], [-0.0, 4.14, 27.82], [2.07, 4.14, 47.17], [4.14, 4.14, 47.18], [4.14, 4.14, 45.07], [2.07, 4.14, 45.05], [-2.08, 4.14, 42.97], [4.14, 4.14, 42.95], [4.14, 4.14, 40.86], [-0.0, 2.07, 40.86], [2.07, 4.14, 38.75], [4.14, 4.14, 38.75], [4.14, 4.14, 36.64], [-0.0, 6.21, 36.64], [2.07, 4.14, 34.53], [4.14, 4.14, 34.52], [4.14, 4.14, 32.42], [2.05, 4.14, 32.42], [2.11, 4.14, 30.35], [4.14, 4.14, 30.36], [-0.01, 2.07, 47.17], [2.07, 2.07, 47.18], [2.07, 2.07, 45.07], [-0.01, 2.07, 45.05], [-0.01, 6.21, 42.97], [2.07, 2.07, 42.95], [2.07, 2.07, 40.86], [2.07, 4.14, 40.86], [-0.0, 2.07, 38.75], [2.07, 2.07, 38.75], [2.07, 2.07, 36.64], [-2.08, 4.14, 36.64], [-0.0, 2.07, 34.52], [2.07, 2.07, 34.53], [2.07, 2.07, 32.4], [-0.0, 2.08, 32.41], [-0.0, 2.02, 30.23], [2.07, 2.07, 30.31], [-0.01, 6.21, 47.17], [2.07, 6.21, 47.18], [2.07, 6.21, 45.07], [-0.01, 6.21, 45.05], [-0.01, 2.07, 42.97], [2.07, 6.21, 42.95], [2.07, 6.21, 40.86], [-2.08, 4.14, 40.86], [-0.0, 6.21, 38.75], [2.07, 6.21, 38.75], [2.07, 6.21, 36.64], [2.07, 4.14, 36.64], [-0.0, 6.21, 34.52], [2.07, 6.21, 34.53], [2.07, 6.21, 32.4], [-0.0, 6.2, 32.41], [-0.0, 6.26, 30.23], [2.07, 6.21, 30.31], [-2.08, 4.14, 47.17], [-0.01, 4.14, 47.18], [-0.01, 4.14, 45.07], [-2.08, 4.14, 45.05], [2.07, 4.14, 42.97], [-0.01, 4.14, 42.95], [-0.0, 4.14, 40.86], [-0.0, 6.21, 40.86], [-2.08, 4.14, 38.75], [-0.0, 4.14, 38.75], [-0.0, 4.14, 36.64], [-0.0, 2.07, 36.64], [-2.08, 4.14, 34.53], [-0.0, 4.14, 34.53], [-0.0, 4.14, 32.43], [-2.06, 4.14, 32.42], [-2.12, 4.14, 30.35], [-0.0, 4.14, 30.15]], "largest_force_eV_per_A": 0.065}, "notes_on_the_results": {"warnings": ["CdS's bare levels, and so the dipole, are those of its partly filled plane, and may be far from a real surface's. So may the line-up, where the crystals hardly bond.", "Alone, the slab of CdS has rearranged, moving an atom of Cd by 1.2 Å, much as in the joined cell. Its bare levels are that slab's, and the work is measured against it."]}, "run_times": ["structure search with the learned potential PET-MAD and D3 (104 atoms): 157 s on 16 vCPUs (AMD EPYC).", "r²SCAN+rVV10 potentials and edges of a bulk crystal in our DFT code, 2 runs (2 atoms): 6 to 13 s each on 16 vCPUs (Intel Xeon).", "HSE06 band edges of a bulk crystal in our DFT code, 2 runs (2 atoms): 4 to 7 s each on 16 vCPUs (AMD EPYC, Intel Xeon).", "r²SCAN+rVV10 relaxation of a slab in our DFT code, 5 runs (32 to 104 atoms): 23 to 472 s each on 16 vCPUs (AMD EPYC, Intel Xeon).", "r²SCAN+rVV10 single point of a slab in our DFT code, 5 runs (32 to 104 atoms): 18 to 104 s each on 16 vCPUs (AMD EPYC, Intel Xeon)."]}